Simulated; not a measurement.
{"formula": "Fe3Ta2S8", "space_group": "Pbam", "property": "orbital make-up of the electronic states", "method": {"name": "r²SCAN, with Löwdin's projections of the states", "program": "our DFT code", "known_error": "In our tests on 61 crystals, our DFT code and VASP agreed within 0.05 eV on a centre and 1 point on a share nine times in ten, but another choice of orbitals often changes a share by 10 to 60% of itself, and typically moves a centre by 0.1 eV, or by 0.3 for an early metal's d and 0.7 for a metal's p."}, "notes": ["Our DFT code projects the states on free atoms' orbitals, made orthogonal by Löwdin's method, and our own script averages over energy, so counts and shares are approximate.", "A shell's centre is the mean energy of the middle 80% of its filled states, over all its element's atoms, and its marks are the means around their 10% and 90% points. Its count includes its share of the bonds, so a formally empty shell has one too.", "Energies are from the Fermi level, and states are counted down to −12 eV, or −17 for Ta 5d and S 3p. A shell may have gaps between its marks, so its centre is a mean and needn't be a level. Weight in a distant band can pull a mark far out, and the centre too.", "Densities of states are of both spins, and are converged to about 5%, except beside narrow peaks and in dips. Those at the Fermi level are averaged over about 0.1 eV, so beside a steep edge they take in its tail.", "The rest of the states lies in shells that aren't named, such as most elements' outer s, or in no orbital, as between the atoms. Most metals' empty p shells aren't projected on, so their neighbours' counts and shares take in part of that weight.", "These states are calculated without spin–orbit coupling, which would split Ta 5d.", "The remaining notes are on the crystal's structure and ground state.", "Without a U, r²SCAN can turn an insulating sulfide or selenide with moments into a metal, as r²SCAN did GaV₄S₈ in our tests, though most such metals had no gap in HSE06 either.", "r²SCAN can give a metal moments that are too large, or that the real one lacks, and can choose the wrong order."], "values": {"filled_shells": {"Fe 3d": {"electrons_per_atom": 6.5, "centre_eV": -3.11, "lower_mark_eV": -5.3, "upper_mark_eV": -0.9}, "Ta 5d": {"electrons_per_atom": 3.8, "centre_eV": null, "lower_mark_eV": null, "upper_mark_eV": -1.2}, "S 3p": {"electrons_per_atom": 4.5, "centre_eV": -3.94, "lower_mark_eV": -6.2, "upper_mark_eV": -1.8}}, "states_at_the_fermi_level_per_eV_per_atom": 0.15, "mean_states_per_eV_per_atom_in_ranges_from_the_fermi_level": {"−1.5 to 0 eV": 0.37, "−0.3 to 0 eV": 0.15, "0 to 0.3 eV": 0.27, "0 to 1.5 eV": 0.6}, "shares_at_the_fermi_level_percent": {"Fe 3d": 67, "S 3p": 23, "Ta 5d": 6, "the rest": 4}, "states_at_the_fermi_level_per_eV_per_atom_of_its_element": {"Fe 3d": 0.43, "Ta 5d": 0.059, "S 3p": 0.055}}, "structure": {"cell": {"a": 10.515, "b": 14.547, "c": 3.281}, "sites": [["Fe", "2a", 0, 0, 0], ["Fe", "4g", 0.1422, 0.2718, 0], ["Ta", "4h", 0.1927, 0.8756, 0.5], ["S", "4g", 0.0192, 0.846, 0], ["S", "4g", 0.2137, 1.001, 0], ["S", "4h", 0.0744, 0.3684, 0.5], ["S", "4h", 0.2328, 0.711, 0.5]], "relaxed_in": "r²SCAN", "starting_structure": "a guess, made by putting other elements into another crystal's structure, and relaxing or resizing it with learned potentials"}, "ground_state": {"method": "r²SCAN", "program": "our DFT code", "energy_above_hull_meV_per_atom": 56, "magnetic_order": "ferromagnetic"}, "notes_on_the_results": {"notes": ["Part of Ta 5d lies far down, among the s bands, which pull its lower mark down to −10.7 eV, and can pull its centre too, which comes out at −4.15 eV, so neither is given as a value.", "Within 1.5 eV of the Fermi level the density of states, per eV and atom and averaged over about 0.1 eV, is highest (1.06) at +0.85 eV. It stays above half of that from +0.48 to +1.33 eV. Within 1.5 eV of the Fermi level it is lowest (0.13) at −0.15 eV."]}, "run_times": {"this_property": ["Our DFT code, r²SCAN single point with density of states (26 atoms, 132 k-points, 700-point k-mesh for the density of states, spin-polarised): 2.8 min on 16 vCPUs (AMD EPYC)."]}}